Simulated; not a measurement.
{"material": "I-42d CdSnAs₂(110) on Pmna PdP₂O₆(010)", "family": "junctions of semiconductors and insulators", "design": {"substrate": "PdP2O6", "film": "CdSnAs2", "fit": 1}, "method": "One abrupt interface between two stoichiometric slabs in vacuum, at 0 K, with the film strained to the substrate. Indices are on the axes of each space group's standard setting. Each crystal was relaxed beforehand in r²SCAN+rVV10 in VASP. The learned potential PET-MAD ranked its faces and endings, and with D3 chose the arrangement, and but for magnetic metals and some other magnets set the film's thinning and inner displacements and each slab's far face, which DFT holds as they are. r²SCAN+rVV10 in our DFT code (PAW, 480 eV, dipole correction) relaxed up to 6 Å on each side of the interface, and the same atoms of each slab alone, for up to three pairs of endings. The values are those of the pair with the highest work of separation less the cost of its two cuts, which is the potential's less what the bare slabs gain in DFT. A further search with PET-MAD and D3 then tried PdP₂O₆(010) with another cut, which needs a doubled cell. Its best pair of endings was relaxed in the same way, with its next if that was within 0.5 J/m², unless the potential put them over 1.5 J/m² behind the first search's best. They're ranked against single points of the first search's leading pair on that build. In that ranking the cuts' costs are from the bare slabs' DFT energies, with the potential's allowance for one face of a slab having relaxed more than the other. Any lead of under 0.4 J/m² then counts as a tie. Band edges are those of the unstrained bulk crystals in HSE06, plus any spin–orbit shift, lined up by the atoms' potentials in each slab's middle, and followed to the interface along any field there. The spin–orbit shifts of CdSnAs₂ are HSE06's own, on that build. They're how far the whole zone's edges move, against the mean potential, when the coupling is turned on. The spin–orbit shifts of PdP₂O₆ are from r²SCAN in VASP.", "check_against_measurements": {"summary": "The valence offsets were compared with published measurements on 103 pairs, whatever face was measured, and the conduction offsets on 40, many of them derived from measured gaps. They were 0.91 and 0.93 eV off (root mean square). Half of the valence offsets were within 0.38 eV, but 19 missed by over 1 eV, and the worst by 3.9 eV. Sorted afterwards, those with a face that is said to be made neutral by a partly filled plane, or with a warning of a field, did no better than predicting no change, and those with a gap of over 6 eV were about 1.2 eV off. The work and the dipole are unchecked. About a fifth of the library was added after this comparison: most of its magnets, ordered alloys and semimetals, every crystal of over 24 atoms, and those with Pr, Nd or a noble gas.", "properties": {"valence offset": {"bar": "missed, with a mean error in a change of 0.92 eV, against a bar of 0.35 and 1.76 for predicting no change", "least_change_taken_as_resolved": "0.95 eV"}, "conduction offset": {"bar": "missed, with a mean error in a change of 0.70 eV, against a bar of 0.35 and 1.42 for predicting no change", "least_change_taken_as_resolved": "0.95 eV"}}}, "known_limit": "Our DFT code often warns that a k-mesh, which is shifted off Γ, lacks the crystal's symmetry. For 107 bulk crystals with that warning, the HSE06 gaps were within 0.1 eV of VASP's. Its effect on the slabs is untested.", "warnings": ["Nothing tests how far the two crystals would react in time, or whether this interface could be grown. Other faces, endings or oxygen contents can give very different values."], "caution": "Some of these results are doubtful; see the notes after them.", "substrate": {"formula": "PdP2O6", "space_group": "Pmna", "lattice_lengths_A": [12.543, 4.456, 4.148], "face": "(010)", "cells_in_the_ending": 2, "outer_planes_before_relaxing": "Pd₂, O₈ at 1.2 Å, O₄ at 1.5 Å, P₈ at 2.2 Å", "on_the_relaxed_bare_face": "each element's outermost atom lies at a depth of 0.0 Å for O, 0.2 Å for Pd and 1.2 Å for P", "hse06_gap_eV": 3.95, "r2scan_rvv10_gap_without_spin_orbit_coupling_eV": 2.25, "spin_orbit_coupling_included": true, "bare_ionisation_energy_eV": 8.35, "bare_electron_affinity_eV": 4.4}, "film": {"formula": "CdSnAs2", "space_group": "I-42d", "lattice_lengths_A": [6.121, 6.121, 11.989], "face": "(110)", "cells_in_the_ending": 1, "outer_planes_before_relaxing": "CdSnAs₂, CdSnAs₂ at 2.2 Å", "on_the_relaxed_bare_face": "each element's outermost atom lies at a depth of 0.0 Å for As, 0.9 Å for Cd and 0.9 Å for Sn", "note": "The lattice lengths are the unstrained crystal's, and the bare levels the strained film's.", "hse06_gap_eV": 0.18, "r2scan_rvv10_gap_without_spin_orbit_coupling_eV": 0.05, "spin_orbit_coupling_included": true, "bare_ionisation_energy_eV": 5.09, "bare_electron_affinity_eV": 4.92}, "fit": "2 cells of CdSnAs₂(110) on 2 of PdP₂O₆(010), with [1-10] along [001], in 104.1 Å² and 268 atoms; the film is strained by +4.6% and −4.2% in the plane and −1.0% along its normal", "values": {"valence_offset_eV": 1.82, "conduction_offset_eV": -1.95, "work_of_separation_J_per_m2": 0.92, "shortest_distance_across_A": 2.24, "interface_dipole_eV": -1.43, "alignment": "straddling (type I), with the lower conduction edge in CdSnAs₂ and the higher valence edge in CdSnAs₂"}, "standard_errors": {}, "definitions": {"valence_offset_eV": "The film's valence edge less the substrate's.", "conduction_offset_eV": "The film's conduction edge less the substrate's.", "work_of_separation_J_per_m2": "The energy to part the interface into two relaxed slabs, with the film still strained.", "shortest_distance_across_A": "The shortest distance between an atom of the substrate and one of the film.", "interface_dipole_eV": "How far joining raises the film's levels against the substrate's, from where a common vacuum level puts them."}, "search": ["the learned potential PET-MAD, with D3's dispersion, relaxed 32 placings in its first search and 32 more in its further one, and has a work of separation of 0.90 J/m² for the reported placing", "PdP₂O₆(010) is made neutral by a partly filled outer plane, and ends, before relaxing and in 2 cells of its face, in Pd₂, O₈ at 1.2 Å, O₄ at 1.5 Å, P₈ at 2.2 Å", "CdSnAs₂ ends, before relaxing and in one cell of its face, in CdSnAs₂, CdSnAs₂ at 2.2 Å"], "other_endings": ["in the same functional, on the earlier build, with PdP₂O₆ ending in O₂, O at 0.3 Å, P₂ at 1.1 Å, O at 1.8 Å (the cut goes through a plane of O₂, and leaves it partly filled, with O) (in 1 cell of its face), which ranks 1.01 J/m² behind: valence offset +2.11 eV, conduction offset −1.67 eV, dipole −2.87 eV and work of separation 0.61 J/m², with a bare ionisation energy of 10.07 eV for PdP₂O₆ and As–O nearest across (its joined cell's furthest atom, of Sn, moved 0.74 Å; less sure, for next to no gap in the joined cell and states deep in a bare slab's gap)"], "bonding": "shortest distance across 2.24 Å (Cd–O, the film's atom first); contacts within 1.17 times their covalent radii and 0.7 Å of both atoms' shortest: Cd–O 1.9 per nm² at 2.24–2.26 Å, Sn–O 1.9 per nm² at 2.31–2.34 Å, As–Pd 2.9 per nm² at 2.36–2.43 Å, Sn–Pd 1.0 per nm² at 2.57 Å", "structure": {"cell_A": [[8.296, 0.0, 0.0], [0.0, 12.543, 0.0], [0.0, 0.0, 57.6]], "symbols": "Pd Pd O O O O O O O O O O O O P P P P P P P P O O O O O O O O O O O O Pd Pd Pd Pd O O O O O O O O O O O O P P P P P P P P O O O O O O O O O O O O Pd Pd Pd Pd O O O O O O O O O O O O P P P P P P P P O O O O O O O O O O O O Pd Pd Pd Pd O O O O O O O O O O O O P P P P P P P P O O O O O O O O O O O O Pd Pd Pd Pd O O O O O O O O O O O O P P P P P P P P O O O O O O O O O O O O Pd Pd As Cd Sn As As Cd Sn As As Cd Sn As As Cd Sn As As Cd Sn As As Cd Sn As As Cd Sn As As Cd Sn As As Cd Sn As As Cd Sn As As Cd Sn As As Cd Sn As As Cd Sn As As Cd Sn As As Cd Sn As As Cd Sn As As Cd Sn As As Cd Sn As As Cd Sn As As Cd Sn As As Cd Sn As As Cd Sn As", "substrate_atoms": 180, "positions_from_the_learned_potential_A": [[1.64, 0.0, 6.77], [4.58, 6.27, 6.78], [0.05, 1.29, 6.56], [6.17, 7.56, 6.57], [0.06, 11.26, 6.56], [6.17, 4.97, 6.55], [3.19, 1.32, 7.01], [3.05, 7.6, 7.02], [3.18, 11.21, 7.01], [3.05, 4.94, 7.0], [5.0, 2.94, 7.21], [4.99, 9.59, 7.21], [1.25, 3.31, 7.2], [1.25, 9.23, 7.21], [0.22, 2.22, 7.73], [0.21, 10.33, 7.73], [6.02, 4.05, 7.73], [6.01, 8.49, 7.74], [4.0, 2.04, 8.04], [3.99, 10.49, 8.03], [2.23, 4.23, 8.03], [2.23, 8.32, 8.04], [7.26, 9.41, 8.01], [7.28, 3.15, 8.0], [3.11, 9.41, 8.82], [3.12, 3.14, 8.81], [4.86, 11.18, 9.04], [5.6, 4.68, 9.03], [4.87, 1.37, 9.04], [5.6, 7.87, 9.05], [0.63, 10.94, 9.03], [1.37, 4.93, 9.03], [0.63, 1.6, 9.04], [1.35, 7.63, 9.05], [8.26, 12.54, 10.17], [6.27, 6.27, 10.17], [4.12, 0.0, 10.25], [2.1, 6.27, 10.25], [7.53, 1.42, 11.42], [6.99, 7.69, 11.42], [7.53, 11.12, 11.42], [6.99, 4.85, 11.42], [3.38, 1.42, 11.42], [2.84, 7.69, 11.42], [3.38, 11.12, 11.42], [2.84, 4.85, 11.42], [5.19, 3.14, 11.77], [5.19, 9.41, 11.77], [1.04, 3.14, 11.77], [1.04, 9.41, 11.77], [0.0, 2.16, 12.47], [0.0, 10.39, 12.47], [6.22, 4.12, 12.47], [6.22, 8.43, 12.47], [4.15, 2.16, 12.47], [4.15, 10.39, 12.47], [2.07, 4.12, 12.47], [2.07, 8.43, 12.47], [7.26, 9.41, 13.17], [7.26, 3.14, 13.17], [3.11, 9.41, 13.17], [3.11, 3.14, 13.17], [4.92, 11.12, 13.52], [5.45, 4.85, 13.52], [4.92, 1.42, 13.52], [5.45, 7.69, 13.52], [0.77, 11.12, 13.52], [1.31, 4.85, 13.52], [0.77, 1.42, 13.52], [1.31, 7.69, 13.52], [0.0, 0.0, 14.7], [6.22, 6.27, 14.7], [4.15, 0.0, 14.7], [2.07, 6.27, 14.7], [7.53, 1.42, 15.87], [6.99, 7.69, 15.87], [7.53, 11.12, 15.87], [6.99, 4.85, 15.87], [3.38, 1.42, 15.87], [2.84, 7.69, 15.87], [3.38, 11.12, 15.87], [2.84, 4.85, 15.87], [5.19, 3.14, 16.22], [5.19, 9.41, 16.22], [1.04, 3.14, 16.22], [1.04, 9.41, 16.22], [0.0, 2.16, 16.92], [0.0, 10.39, 16.92], [6.22, 4.12, 16.92], [6.22, 8.43, 16.92], [4.15, 2.16, 16.92], [4.15, 10.39, 16.92], [2.07, 4.12, 16.92], [2.07, 8.43, 16.92], [7.26, 9.41, 17.63], [7.26, 3.14, 17.63], [3.11, 9.41, 17.63], [3.11, 3.14, 17.63], [4.92, 11.12, 17.98], [5.45, 4.85, 17.98], [4.92, 1.42, 17.98], [5.45, 7.69, 17.98], [0.77, 11.12, 17.98], [1.31, 4.85, 17.98], [0.77, 1.42, 17.98], [1.31, 7.69, 17.98], [0.0, 0.0, 19.15], [6.22, 6.27, 19.15], [4.15, 0.0, 19.15], [2.07, 6.27, 19.15], [7.53, 1.42, 20.33], [6.99, 7.69, 20.33], [7.53, 11.12, 20.33], [6.99, 4.85, 20.33], [3.38, 1.42, 20.33], [2.84, 7.69, 20.33], [3.38, 11.12, 20.33], [2.84, 4.85, 20.33], [5.19, 3.14, 20.68], [5.19, 9.41, 20.68], [1.04, 3.14, 20.68], [1.04, 9.41, 20.68], [0.0, 2.16, 21.38], [0.0, 10.39, 21.38], [6.22, 4.12, 21.38], [6.22, 8.43, 21.38], [4.15, 2.16, 21.38], [4.15, 10.39, 21.38], [2.07, 4.12, 21.38], [2.07, 8.43, 21.38], [7.26, 9.41, 22.08], [7.26, 3.14, 22.08], [3.11, 9.41, 22.08], [3.11, 3.14, 22.08], [4.92, 11.12, 22.44], [5.47, 4.84, 22.45], [4.92, 1.41, 22.43], [5.45, 7.68, 22.42], [0.76, 11.12, 22.44], [1.34, 4.84, 22.47], [0.76, 1.41, 22.44], [1.28, 7.67, 22.4], [8.28, 12.53, 23.63], [6.17, 6.29, 23.66], [4.11, 12.54, 23.58], [1.97, 6.34, 23.68], [7.59, 1.38, 24.88], [6.91, 7.7, 24.84], [7.4, 11.14, 24.8], [6.84, 5.01, 25.04], [3.31, 1.47, 24.68], [2.67, 7.86, 24.75], [3.31, 11.13, 24.77], [2.59, 5.17, 25.21], [5.11, 3.23, 25.09], [5.07, 9.34, 25.12], [0.93, 3.31, 25.18], [0.94, 9.57, 25.29], [8.28, 2.22, 25.9], [8.09, 10.45, 25.93], [6.08, 4.15, 25.99], [6.07, 8.34, 25.92], [4.11, 2.17, 25.73], [4.09, 10.36, 25.79], [1.96, 4.14, 26.05], [1.94, 8.49, 25.9], [7.09, 9.4, 26.59], [7.16, 3.11, 26.57], [3.03, 9.45, 26.6], [3.07, 3.11, 26.51], [4.84, 11.12, 26.86], [5.37, 4.66, 27.19], [4.86, 1.42, 26.78], [5.39, 7.63, 27.0], [0.26, 11.26, 27.11], [1.3, 4.49, 27.39], [0.76, 1.65, 27.05], [1.26, 7.67, 26.91], [3.78, 0.06, 28.0], [1.21, 6.47, 28.66], [3.45, 2.23, 51.05], [1.42, 3.55, 50.15], [1.26, 9.79, 50.16], [7.54, 2.18, 50.76], [1.42, 11.79, 48.51], [3.44, 0.97, 48.69], [7.59, 0.78, 48.54], [1.3, 5.54, 48.48], [7.56, 2.34, 46.4], [1.35, 10.23, 46.35], [1.31, 3.97, 46.37], [3.4, 2.37, 46.4], [1.33, 5.52, 44.26], [7.56, 0.85, 44.25], [3.41, 0.84, 44.25], [1.34, 11.79, 44.23], [3.41, 2.38, 42.12], [1.33, 3.98, 42.1], [1.33, 10.25, 42.1], [7.55, 2.38, 42.09], [1.33, 11.79, 39.97], [3.41, 0.85, 39.96], [7.55, 0.84, 39.96], [1.34, 5.51, 39.94], [7.56, 2.38, 37.83], [1.33, 10.26, 37.82], [1.33, 3.97, 37.82], [3.4, 2.38, 37.8], [1.33, 5.52, 35.69], [7.56, 0.85, 35.67], [3.41, 0.84, 35.67], [1.34, 11.79, 35.66], [3.42, 2.58, 33.64], [1.31, 4.17, 33.36], [1.36, 10.12, 33.59], [7.6, 2.48, 33.56], [1.4, 11.69, 31.51], [3.46, 0.75, 31.83], [7.51, 0.7, 31.63], [0.77, 5.14, 30.68], [6.96, 1.81, 29.38], [5.02, 3.82, 29.21], [1.03, 2.87, 28.98], [3.31, 1.84, 29.49], [7.6, 8.5, 51.05], [5.57, 9.82, 50.15], [5.4, 3.52, 50.16], [3.39, 8.45, 50.76], [5.57, 5.52, 48.51], [7.58, 7.24, 48.69], [3.44, 7.05, 48.54], [5.45, 11.81, 48.48], [3.41, 8.61, 46.4], [5.49, 3.96, 46.35], [5.46, 10.24, 46.37], [7.55, 8.64, 46.4], [5.47, 11.79, 44.26], [3.41, 7.12, 44.25], [7.55, 7.11, 44.25], [5.49, 5.51, 44.23], [7.56, 8.65, 42.12], [5.48, 10.26, 42.1], [5.48, 3.97, 42.1], [3.4, 8.65, 42.09], [5.47, 5.52, 39.97], [7.56, 7.12, 39.96], [3.41, 7.11, 39.96], [5.49, 11.79, 39.94], [3.41, 8.65, 37.83], [5.48, 3.98, 37.82], [5.48, 10.25, 37.82], [7.55, 8.65, 37.8], [5.47, 11.79, 35.69], [3.41, 7.12, 35.67], [7.55, 7.11, 35.67], [5.49, 5.51, 35.66], [7.64, 8.45, 33.45], [5.55, 9.93, 33.83], [5.54, 4.13, 33.4], [3.38, 8.49, 33.49], [5.29, 5.67, 31.13], [6.97, 7.84, 30.81], [2.87, 6.77, 31.48], [5.49, 11.61, 31.86], [1.4, 8.39, 30.01], [6.78, 11.9, 28.3], [2.88, 10.61, 29.35], [5.59, 10.13, 29.95]], "relaxed_positions_A": [[1.64, 0.0, 6.77], [4.58, 6.27, 6.78], [0.05, 1.29, 6.56], [6.17, 7.56, 6.57], [0.06, 11.26, 6.56], [6.17, 4.97, 6.55], [3.19, 1.32, 7.01], [3.05, 7.6, 7.02], [3.18, 11.21, 7.01], [3.05, 4.94, 7.0], [5.0, 2.94, 7.21], [4.99, 9.59, 7.21], [1.25, 3.31, 7.2], [1.25, 9.23, 7.21], [0.22, 2.22, 7.73], [0.21, 10.33, 7.73], [6.02, 4.05, 7.73], [6.01, 8.49, 7.74], [4.0, 2.04, 8.04], [3.99, 10.49, 8.03], [2.23, 4.23, 8.03], [2.23, 8.32, 8.04], [7.26, 9.41, 8.01], [7.28, 3.15, 8.0], [3.11, 9.41, 8.82], [3.12, 3.14, 8.81], [4.86, 11.18, 9.04], [5.6, 4.68, 9.03], [4.87, 1.37, 9.04], [5.6, 7.87, 9.05], [0.63, 10.94, 9.03], [1.37, 4.93, 9.03], [0.63, 1.6, 9.04], [1.35, 7.63, 9.05], [8.26, 12.54, 10.17], [6.27, 6.27, 10.17], [4.12, 0.0, 10.25], [2.1, 6.27, 10.25], [7.53, 1.42, 11.42], [6.99, 7.69, 11.42], [7.53, 11.12, 11.42], [6.99, 4.85, 11.42], [3.38, 1.42, 11.42], [2.84, 7.69, 11.42], [3.38, 11.12, 11.42], [2.84, 4.85, 11.42], [5.19, 3.14, 11.77], [5.19, 9.41, 11.77], [1.04, 3.14, 11.77], [1.04, 9.41, 11.77], [0.0, 2.16, 12.47], [0.0, 10.39, 12.47], [6.22, 4.12, 12.47], [6.22, 8.43, 12.47], [4.15, 2.16, 12.47], [4.15, 10.39, 12.47], [2.07, 4.12, 12.47], [2.07, 8.43, 12.47], [7.26, 9.41, 13.17], [7.26, 3.14, 13.17], [3.11, 9.41, 13.17], [3.11, 3.14, 13.17], [4.92, 11.12, 13.52], [5.45, 4.85, 13.52], [4.92, 1.42, 13.52], [5.45, 7.69, 13.52], [0.77, 11.12, 13.52], [1.31, 4.85, 13.52], [0.77, 1.42, 13.52], [1.31, 7.69, 13.52], [0.0, 0.0, 14.7], [6.22, 6.27, 14.7], [4.15, 0.0, 14.7], [2.07, 6.27, 14.7], [7.53, 1.42, 15.87], [6.99, 7.69, 15.87], [7.53, 11.12, 15.87], [6.99, 4.85, 15.87], [3.38, 1.42, 15.87], [2.84, 7.69, 15.87], [3.38, 11.12, 15.87], [2.84, 4.85, 15.87], [5.19, 3.14, 16.22], [5.19, 9.41, 16.22], [1.04, 3.14, 16.22], [1.04, 9.41, 16.22], [0.0, 2.16, 16.92], [0.0, 10.39, 16.92], [6.22, 4.12, 16.92], [6.22, 8.43, 16.92], [4.15, 2.16, 16.92], [4.15, 10.39, 16.92], [2.07, 4.12, 16.92], [2.07, 8.43, 16.92], [7.26, 9.41, 17.63], [7.26, 3.14, 17.63], [3.11, 9.41, 17.63], [3.11, 3.14, 17.63], [4.92, 11.12, 17.98], [5.45, 4.85, 17.98], [4.92, 1.42, 17.98], [5.45, 7.69, 17.98], [0.77, 11.12, 17.98], [1.31, 4.85, 17.98], [0.77, 1.42, 17.98], [1.31, 7.69, 17.98], [0.0, 0.0, 19.15], [6.22, 6.27, 19.15], [4.15, 0.0, 19.15], [2.07, 6.27, 19.15], [7.53, 1.42, 20.33], [6.99, 7.69, 20.33], [7.53, 11.12, 20.33], [6.99, 4.85, 20.33], [3.38, 1.42, 20.33], [2.84, 7.69, 20.33], [3.38, 11.12, 20.33], [2.84, 4.85, 20.33], [5.19, 3.14, 20.68], [5.19, 9.41, 20.68], [1.04, 3.14, 20.68], [1.04, 9.41, 20.68], [0.0, 2.16, 21.38], [0.0, 10.39, 21.38], [6.22, 4.12, 21.38], [6.22, 8.43, 21.38], [4.15, 2.16, 21.38], [4.15, 10.39, 21.38], [2.07, 4.12, 21.38], [2.07, 8.43, 21.38], [7.26, 9.41, 22.08], [7.26, 3.14, 22.08], [3.11, 9.41, 22.08], [3.11, 3.14, 22.08], [4.92, 11.12, 22.44], [5.47, 4.84, 22.45], [4.93, 1.41, 22.42], [5.45, 7.68, 22.42], [0.76, 11.12, 22.44], [1.34, 4.84, 22.47], [0.76, 1.41, 22.44], [1.28, 7.67, 22.4], [8.29, 12.53, 23.63], [6.17, 6.29, 23.66], [4.11, 12.54, 23.57], [1.98, 6.34, 23.68], [7.6, 1.39, 24.87], [6.91, 7.71, 24.81], [7.41, 11.14, 24.79], [6.85, 5.01, 25.03], [3.32, 1.47, 24.67], [2.68, 7.86, 24.74], [3.3, 11.13, 24.73], [2.61, 5.17, 25.19], [5.12, 3.23, 25.07], [5.08, 9.36, 25.07], [0.94, 3.3, 25.17], [0.94, 9.55, 25.28], [8.29, 2.22, 25.89], [8.09, 10.44, 25.93], [6.09, 4.15, 25.98], [6.07, 8.34, 25.89], [4.12, 2.18, 25.72], [4.1, 10.37, 25.76], [1.97, 4.14, 26.04], [1.96, 8.5, 25.89], [7.08, 9.39, 26.57], [7.17, 3.12, 26.57], [3.04, 9.47, 26.58], [3.08, 3.11, 26.5], [4.85, 11.15, 26.8], [5.37, 4.66, 27.18], [4.88, 1.42, 26.75], [5.36, 7.63, 26.94], [0.26, 11.24, 27.11], [1.32, 4.5, 27.38], [0.77, 1.65, 27.03], [1.3, 7.67, 26.92], [3.8, 0.05, 27.99], [1.25, 6.49, 28.66], [3.44, 2.2, 51.05], [1.41, 3.52, 50.15], [1.24, 9.76, 50.17], [7.53, 2.15, 50.77], [1.41, 11.76, 48.52], [3.42, 0.94, 48.7], [7.58, 0.75, 48.55], [1.29, 5.51, 48.48], [7.55, 2.31, 46.4], [1.33, 10.2, 46.35], [1.3, 3.94, 46.38], [3.39, 2.34, 46.41], [1.31, 5.48, 44.26], [7.54, 0.82, 44.25], [3.39, 0.81, 44.25], [1.33, 11.76, 44.23], [3.4, 2.35, 42.12], [1.32, 3.95, 42.11], [1.32, 10.22, 42.11], [7.54, 2.35, 42.09], [1.31, 11.76, 39.98], [3.4, 0.82, 39.96], [7.54, 0.81, 39.96], [1.33, 5.48, 39.95], [7.55, 2.35, 37.83], [1.32, 10.23, 37.82], [1.32, 3.94, 37.82], [3.39, 2.35, 37.8], [1.31, 5.48, 35.69], [7.54, 0.82, 35.68], [3.39, 0.81, 35.68], [1.33, 11.76, 35.66], [3.38, 2.55, 33.65], [1.28, 4.18, 33.33], [1.36, 10.09, 33.6], [7.59, 2.45, 33.56], [1.33, 11.64, 31.49], [3.37, 0.74, 31.82], [7.45, 0.67, 31.62], [0.71, 5.19, 30.64], [6.96, 1.8, 29.36], [5.05, 3.8, 29.22], [1.02, 2.88, 29.0], [3.31, 1.83, 29.47], [7.59, 8.47, 51.05], [5.56, 9.79, 50.15], [5.39, 3.49, 50.17], [3.38, 8.42, 50.77], [5.56, 5.49, 48.52], [7.57, 7.21, 48.7], [3.43, 7.02, 48.55], [5.44, 11.78, 48.48], [3.4, 8.58, 46.4], [5.48, 3.93, 46.35], [5.45, 10.21, 46.38], [7.53, 8.61, 46.41], [5.46, 11.76, 44.26], [3.4, 7.09, 44.25], [7.54, 7.08, 44.25], [5.48, 5.48, 44.23], [7.55, 8.62, 42.12], [5.47, 10.23, 42.11], [5.47, 3.94, 42.11], [3.39, 8.62, 42.09], [5.46, 5.48, 39.98], [7.54, 7.09, 39.96], [3.39, 7.08, 39.96], [5.48, 11.76, 39.95], [3.4, 8.62, 37.83], [5.47, 3.95, 37.82], [5.47, 10.22, 37.82], [7.54, 8.62, 37.8], [5.46, 11.76, 35.69], [3.4, 7.09, 35.68], [7.54, 7.08, 35.68], [5.48, 5.48, 35.66], [7.64, 8.43, 33.46], [5.54, 9.91, 33.82], [5.51, 4.08, 33.41], [3.36, 8.44, 33.47], [5.34, 5.63, 31.15], [6.92, 7.88, 30.85], [2.9, 6.75, 31.43], [5.41, 11.59, 31.83], [1.37, 8.41, 30.03], [6.74, 11.91, 28.28], [2.9, 10.62, 29.36], [5.57, 10.09, 29.92]], "largest_force_eV_per_A": 0.079}, "notes_on_the_results": {"warnings": ["PdP₂O₆'s bare levels, and so the dipole, are those of its partly filled plane, and may be far from a real surface's. So may the line-up, where the crystals hardly bond.", "r²SCAN all but closes CdSnAs₂'s gap, so its edges are less sure.", "The joined cell has rearranged, moving an atom of Cd in CdSnAs₂ by 3.5 Å, and another search could end elsewhere.", "Alone, the slab of PdP₂O₆ has rearranged, moving an atom of Pd by 2.7 Å. Its bare levels are that slab's, and the work is measured against it.", "The comparison with measurements was made on an earlier build than this pair's runs, and wasn't repeated on theirs.", "The comparison with measurements had no search of the whole zone, and took every spin–orbit shift from r²SCAN, so it doesn't test how the edges of CdSnAs₂ are found here."]}, "run_times": ["structure search with the learned potential PET-MAD and D3 (268 atoms): 926 s on 16 vCPUs (AMD EPYC).", "r²SCAN+rVV10 potentials and edges of a bulk crystal in our DFT code, 2 runs (8 to 18 atoms): 7 to 9 s each on 16 vCPUs (AMD EPYC).", "HSE06 band edges of a bulk crystal in our DFT code, 2 runs (8 to 18 atoms): 13 to 20 s each on 16 vCPUs (AMD EPYC, Intel Xeon).", "r²SCAN+rVV10 relaxation of a slab in our DFT code, 3 runs (88 to 268 atoms): 149 to 2,743 s each on 16 vCPUs (Intel Xeon).", "r²SCAN+rVV10 single point of a slab in our DFT code (268 atoms): 552 s on 60 vCPUs (Intel Xeon).", "r²SCAN+rVV10 single point of a slab in our DFT code, 2 runs (88 to 180 atoms): 175 to 223 s each on 16 vCPUs (AMD EPYC, Intel Xeon).", "structure search with the learned potential PET-MAD and D3 (268 atoms): 1,466 s on 16 vCPUs (AMD EPYC).", "r²SCAN+rVV10 single point of a slab in our DFT code, 2 runs (268 atoms): 482 to 609 s each on 32 vCPUs (AMD EPYC, Intel Xeon).", "r²SCAN+rVV10 single point of a slab in our DFT code, 4 runs (88 to 180 atoms): 75 to 97 s each on 16 vCPUs (AMD EPYC).", "potentials and band edges of a bulk crystal in our DFT code, in r²SCAN+rVV10, 2 runs (8 to 18 atoms): 7 to 8 s each on 16 vCPUs (Intel Xeon).", "r²SCAN+rVV10 relaxation of a slab in our DFT code (268 atoms): 664 s on 32 vCPUs (AMD EPYC).", "r²SCAN+rVV10 relaxation of a slab in our DFT code, 2 runs (88 to 180 atoms): 185 to 322 s each on 16 vCPUs (Intel Xeon).", "energies of bare slabs, with their faces cut and relaxed, in the learned potential PET-MAD with D3 (180 atoms): 184 s on 4 vCPUs (Intel Xeon).", "HSE06 band edges of PdP₂O₆, at listed points and over the zone, in our DFT code (18 atoms): 15 s on 16 vCPUs (AMD EPYC).", "HSE06 band edges of CdSnAs₂, at listed points and over the zone, in our DFT code (8 atoms): 20 s on 16 vCPUs (Intel Xeon).", "HSE06 band edges of CdSnAs₂ over the zone, without and with spin–orbit coupling, each started from r²SCAN, in our DFT code (8 atoms): 168 s on 16 vCPUs (Intel Xeon)."]}